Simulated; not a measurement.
{"material": "Cmce CoGe₂(110) on I-42d CdGeAs₂(100)", "family": "metals on semiconductors and insulators", "design": {"substrate": "CdGeAs2", "film": "CoGe2", "fit": 1}, "method": "One abrupt interface between two stoichiometric slabs in vacuum, at 0 K, with the film strained to the substrate. Indices are on the axes of each space group's standard setting. Each crystal was relaxed beforehand in r²SCAN+rVV10 in VASP. The learned potential PET-MAD ranked its faces and endings, and with D3 chose the arrangement, and but for magnetic metals and some other magnets set the film's thinning and inner displacements and each slab's far face, which DFT holds as they are. r²SCAN+rVV10 in our DFT code (PAW, 480 eV, dipole correction) relaxed up to 6 Å on each side of the interface, and the same atoms of each slab alone, for up to three pairs of endings. The values are those of the pair with the highest work of separation less the cost of its two cuts, which is the potential's less what the bare slabs gain in DFT. That pair's bare film is then compared, by its shape, with a table, made once beforehand, of the substrates that this library's calculations relaxed for the same cut of its face. Here the most like of them lies clearly above the lowest in a cell that tiles this one, of those with no more paired anions. So the film is also started from that lowest slab, strained to fit, and relaxed and run in the same way as the search's. It ends 0.27 J/m² lower, so the work of separation, the film's bare levels and the dipole are that film's. Band edges are those of the unstrained bulk crystals in HSE06, plus any spin–orbit shift, lined up by the atoms' potentials in each slab's middle, and followed to the interface along any field there. The spin–orbit shifts of CdGeAs₂ are HSE06's own, on that build. They're how far the whole zone's edges move, against the mean potential, when the coupling is turned on.", "check_against_measurements": {"summary": "The barriers were compared with published measurements on 249 pairs, whatever face was measured and with a pair's two barriers related by its measured gap, and were 0.45 eV off for electrons and 0.53 for holes (root mean square), with the largest misses on wide gaps. Their differences between two substrates under one metal beat predicting none, though for electrons only narrowly without the gaps of over 5 eV, but those between two metals on one substrate didn't: they were 0.44 eV off against 0.38, though 70% of those measured at 0.2 eV or more had the right sign. The works were compared with those of 62 pairs, mostly from liquid drops on ceramics or glass and then raised by 28% (the median by which the solid metals' calculated surface energies exceed their liquids' measured surface tensions), and were 0.76 J/m² too high on average, most of all on nitrides, SiC and diamond, and their differences were worse than predicting none (1.04 against 0.54 J/m²). The dipole is unchecked. Where two metals' barriers were calculated to differ by 0.65 eV or more, the measured difference was typically a third of that, so a ranking of metals is the calculation's, and may not hold in real contacts. The 25 electron barriers that were calculated at 0.6 eV or less, with 1.5 eV or more for holes, were 0.5 eV too low on average. About a fifth of the library was added after this comparison: most of its magnets, ordered alloys and semimetals, every crystal of over 24 atoms, and those with Pr, Nd or a noble gas. Eleven electron barriers with those metals, seven of them Cr's, were then 0.77 eV off, or 0.43 without Cr on BN, which was 2.2 eV too low. Three more were stopped unfinished.", "properties": {"electron barrier": {"bar": "missed, with an error in a change of substrate of 0.63 eV, against a bar of 0.40 and 1.31 for predicting no change", "least_change_taken_as_resolved": "0.65 eV"}, "hole barrier": {"bar": "missed, with an error in a change of substrate of 0.80 eV, against a bar of 0.40 and 1.71 for predicting no change", "least_change_taken_as_resolved": "0.8 eV"}}, "failed": {"a barrier's change between two metals on one substrate": "an error of 0.44 eV, against a bar of 0.40 and 0.38 for predicting no change", "work of separation": "an error in a change of 1.04 J/m², against a bar of 0.45 and 0.54 for predicting no change"}}, "known_limit": "Against measurements of liquid metals on crystals with a gap, this method's works of separation did worse than predicting no change. They are those of ideal, clean faces, and can be many times the measured ones, above all on diamond, SiC and nitrides. Our DFT code often warns that a k-mesh, which is shifted off Γ, lacks the crystal's symmetry. For 107 bulk crystals with that warning, the HSE06 gaps were within 0.1 eV of VASP's. Its effect on the slabs is untested.", "warnings": ["Nothing tests how far the two crystals would react in time, or whether this interface could be grown. Other faces, endings or oxygen contents can give very different values."], "caution": "Some of these results are doubtful; see the notes after them.", "substrate": {"formula": "CdGeAs2", "space_group": "I-42d", "lattice_lengths_A": [5.96, 5.96, 11.266], "face": "(100)", "cells_in_the_ending": 1, "outer_planes_before_relaxing": "As₂, Cd₂Ge₂ at 1.5 Å, As₃ at 2.9 Å (the cut goes through a plane of As₄, and leaves it partly filled, with As₂)", "on_the_relaxed_bare_face": "each element's outermost atom lies at a depth of 0.0 Å for As, 1.6 Å for Ge and 1.7 Å for Cd", "hse06_gap_eV": 0.44, "r2scan_rvv10_gap_without_spin_orbit_coupling_eV": 0.15, "spin_orbit_coupling_included": true, "bare_ionisation_energy_eV": null, "bare_electron_affinity_eV": null}, "film": {"formula": "CoGe2", "space_group": "Cmce", "lattice_lengths_A": [10.748, 5.582, 5.584], "face": "(110)", "cells_in_the_ending": 1, "outer_planes_before_relaxing": "Co, Ge₂ at 0.6 Å, CoGe at 1.3 Å, CoGe at 2.4 Å", "on_the_relaxed_bare_face": "each element's outermost atom lies at a depth of 0.0 Å for Co and 0.1 Å for Ge", "note": "The lattice lengths are the unstrained crystal's, and the bare levels the strained film's.", "bare_work_function_eV": 4.67}, "fit": "2 cells of CoGe₂(110) on 1 of CdGeAs₂(100), with [1-10] along [010], in 67.1 Å² and 124 atoms; the film is strained by +0.9% and −1.6% in the plane and +0.5% along its normal", "values": {"electron_barrier_eV": 0.12, "hole_barrier_eV": 0.32, "work_of_separation_J_per_m2": 1.92, "shortest_distance_across_A": 2.24, "interface_dipole_eV": null}, "standard_errors": {"electron_barrier_eV": 0.21, "hole_barrier_eV": 0.21, "work_of_separation_J_per_m2": 0.12, "shortest_distance_across_A": 0.06, "interface_dipole_eV": null}, "definitions": {"electron_barrier_eV": "The substrate's conduction edge less the Fermi level.", "hole_barrier_eV": "The Fermi level less the substrate's valence edge.", "work_of_separation_J_per_m2": "The energy to part the interface into two relaxed slabs, with the film still strained.", "shortest_distance_across_A": "The shortest distance between an atom of the substrate and one of the film.", "interface_dipole_eV": "How far joining raises the film's levels against the substrate's, from where a common vacuum level puts them.", "standard_errors": "Rough allowances for tied endings or joined cells, a field in a slab, charge in r²SCAN's bands or a semimetal's gap on the k-mesh. They aren't statistical, and leave out the method's own error."}, "search": ["the learned potential PET-MAD, with D3's dispersion, relaxed 120 placings of 6 pairs of endings, and has a work of separation of 1.88 J/m² for this one, against its own bare slabs", "CdGeAs₂ ends, before relaxing and in one cell of its face, in As₂, Cd₂Ge₂ at 1.5 Å, As₃ at 2.9 Å (the cut goes through a plane of As₄, and leaves it partly filled, with As₂)", "CoGe₂ ends, before relaxing and in one cell of its face, in Co, Ge₂ at 0.6 Å, CoGe at 1.3 Å, CoGe at 2.4 Å"], "other_endings": null, "bonding": "shortest distance across 2.24 Å (Co–Ge, the film's atom first); contacts within 1.17 times their covalent radii and 0.7 Å of both atoms' shortest: Co–Ge 3.0 per nm² at 2.24–2.28 Å, Co–As 6.0 per nm² at 2.37–2.45 Å, Ge–As 6.0 per nm² at 2.54–2.70 Å, Co–Cd 3.0 per nm² at 2.66–2.71 Å, Ge–Cd 3.0 per nm² at 2.75–3.03 Å", "structure": {"cell_A": [[5.96, 0.0, 0.0], [0.0, 11.266, 0.0], [0.0, 0.0, 50.4]], "symbols": "As As Cd Cd Ge Ge As As As As Cd Cd Ge Ge As As As As Cd Cd Ge Ge As As As As Cd Cd Ge Ge As As As As Cd Cd Ge Ge As As As As Cd Cd Ge Ge As As As As Cd Cd Ge Ge As As As As Cd Cd Ge Ge As As Ge Ge Co Ge Ge Co Ge Ge Co Ge Ge Co Ge Ge Co Ge Ge Co Ge Ge Co Ge Ge Co Ge Ge Co Ge Ge Co Ge Ge Co Ge Ge Co Ge Ge Co Ge Ge Co Ge Ge Co Ge Ge Co Ge Ge Co Ge Ge Co Ge Ge Co Ge Ge Co", "substrate_atoms": 64, "positions_from_the_learned_potential_A": [[4.87, 0.45, 7.16], [0.74, 10.05, 7.36], [5.54, 2.3, 8.89], [3.57, 6.51, 9.0], [5.46, 8.42, 8.81], [2.95, 11.02, 8.71], [4.31, 9.88, 10.37], [1.21, 7.09, 10.04], [1.78, 1.49, 10.03], [4.45, 4.28, 10.25], [2.81, 8.31, 11.74], [0.12, 0.12, 11.62], [2.98, 2.85, 11.63], [0.05, 5.62, 11.61], [1.49, 4.22, 12.97], [4.3, 1.41, 13.14], [4.64, 7.04, 13.14], [1.49, 9.86, 13.31], [5.96, 2.82, 14.63], [2.98, 5.63, 14.63], [5.96, 8.45, 14.63], [2.98, 11.27, 14.63], [4.47, 9.86, 15.95], [1.32, 7.04, 16.12], [1.66, 1.41, 16.12], [4.47, 4.22, 16.29], [2.98, 8.45, 17.61], [5.96, 11.27, 17.61], [2.98, 2.82, 17.61], [5.96, 5.63, 17.61], [1.49, 4.22, 18.93], [4.3, 1.41, 19.1], [4.64, 7.04, 19.1], [1.49, 9.86, 19.27], [5.96, 2.82, 20.59], [2.98, 5.63, 20.59], [5.96, 8.45, 20.59], [2.98, 11.27, 20.59], [4.47, 9.86, 21.91], [1.32, 7.04, 22.08], [1.66, 1.41, 22.08], [4.47, 4.22, 22.25], [2.98, 8.45, 23.57], [5.96, 11.27, 23.57], [2.98, 2.82, 23.57], [5.96, 5.63, 23.57], [1.49, 4.22, 24.89], [4.3, 1.41, 25.06], [4.64, 7.04, 25.06], [1.49, 9.86, 25.23], [0.09, 2.76, 26.54], [2.9, 5.66, 26.55], [0.01, 8.48, 26.57], [3.0, 11.22, 26.53], [4.57, 9.99, 27.92], [1.18, 6.97, 28.08], [1.75, 1.37, 28.04], [4.48, 4.21, 28.03], [3.17, 8.21, 29.23], [5.93, 0.42, 29.72], [3.38, 2.57, 29.44], [5.46, 5.81, 29.58], [1.42, 4.2, 30.29], [0.03, 8.8, 30.98], [5.8, 8.59, 43.24], [0.16, 11.08, 42.66], [1.64, 7.17, 42.26], [3.51, 8.55, 41.91], [3.49, 0.09, 41.85], [5.35, 7.13, 41.13], [0.91, 9.06, 40.98], [1.39, 0.61, 40.09], [2.87, 9.95, 39.9], [4.7, 8.52, 39.33], [4.73, 0.08, 39.32], [0.65, 9.94, 38.72], [2.16, 8.02, 38.52], [2.64, 10.83, 37.62], [4.14, 7.09, 37.41], [0.03, 8.55, 36.85], [0.06, 0.08, 36.82], [1.91, 7.13, 36.26], [3.43, 9.05, 36.07], [3.91, 0.62, 35.09], [5.42, 9.95, 34.93], [1.33, 8.54, 34.41], [1.32, 0.06, 34.33], [3.21, 9.93, 33.79], [4.66, 8.04, 33.58], [5.12, 10.72, 32.46], [0.72, 7.21, 32.58], [2.59, 8.55, 31.9], [2.49, 0.01, 31.8], [4.46, 7.06, 31.3], [5.8, 2.96, 43.24], [0.16, 5.44, 42.66], [1.64, 1.54, 42.26], [3.51, 2.91, 41.91], [3.49, 5.72, 41.85], [5.35, 1.5, 41.13], [0.91, 3.43, 40.98], [1.39, 6.24, 40.09], [2.87, 4.31, 39.9], [4.7, 2.89, 39.33], [4.73, 5.72, 39.32], [0.65, 4.31, 38.72], [2.16, 2.38, 38.52], [2.64, 5.19, 37.62], [4.14, 1.46, 37.41], [0.03, 2.92, 36.85], [0.06, 5.71, 36.82], [1.91, 1.49, 36.23], [3.44, 3.4, 36.04], [3.89, 6.23, 35.17], [5.43, 4.3, 34.91], [1.26, 2.85, 34.4], [1.37, 5.72, 34.35], [3.21, 4.29, 33.76], [4.73, 2.4, 33.49], [5.11, 5.4, 32.78], [0.62, 1.32, 32.47], [2.4, 2.81, 32.11], [2.53, 5.77, 31.83], [4.2, 1.5, 31.37]], "relaxed_positions_A": [[4.87, 0.45, 7.16], [0.74, 10.05, 7.36], [5.54, 2.3, 8.89], [3.57, 6.51, 9.0], [5.46, 8.42, 8.81], [2.95, 11.02, 8.71], [4.31, 9.88, 10.37], [1.21, 7.09, 10.04], [1.78, 1.49, 10.03], [4.45, 4.28, 10.25], [2.81, 8.31, 11.74], [0.12, 0.12, 11.62], [2.98, 2.85, 11.63], [0.05, 5.62, 11.61], [1.49, 4.22, 12.97], [4.3, 1.41, 13.14], [4.64, 7.04, 13.14], [1.49, 9.86, 13.31], [5.96, 2.82, 14.63], [2.98, 5.63, 14.63], [5.96, 8.45, 14.63], [2.98, 11.27, 14.63], [4.47, 9.86, 15.95], [1.32, 7.04, 16.12], [1.66, 1.41, 16.12], [4.47, 4.22, 16.29], [2.98, 8.45, 17.61], [5.96, 11.27, 17.61], [2.98, 2.82, 17.61], [5.96, 5.63, 17.61], [1.49, 4.22, 18.93], [4.3, 1.41, 19.1], [4.64, 7.04, 19.1], [1.49, 9.86, 19.27], [5.96, 2.82, 20.59], [2.98, 5.63, 20.59], [5.96, 8.45, 20.59], [2.98, 11.27, 20.59], [4.47, 9.86, 21.91], [1.32, 7.04, 22.08], [1.66, 1.41, 22.08], [4.47, 4.22, 22.25], [2.98, 8.45, 23.57], [5.96, 11.27, 23.57], [2.98, 2.82, 23.57], [5.96, 5.63, 23.57], [1.49, 4.22, 24.89], [4.3, 1.41, 25.06], [4.64, 7.04, 25.06], [1.49, 9.86, 25.23], [0.04, 2.82, 26.57], [2.88, 5.69, 26.51], [-0.0, 8.48, 26.56], [2.97, 11.24, 26.53], [4.52, 9.94, 27.88], [1.15, 6.96, 28.07], [1.75, 1.4, 28.07], [4.37, 4.24, 28.1], [3.09, 8.23, 29.28], [5.95, 0.23, 29.64], [3.61, 2.33, 29.37], [5.31, 5.98, 29.5], [0.2, 3.35, 31.0], [0.13, 8.87, 31.0], [5.92, 8.61, 43.28], [0.28, 11.1, 42.7], [1.75, 7.19, 42.29], [3.62, 8.57, 41.94], [3.61, 0.11, 41.88], [5.47, 7.16, 41.16], [1.02, 9.09, 41.01], [1.51, 0.64, 40.13], [2.99, 9.97, 39.94], [4.82, 8.55, 39.36], [4.85, 0.11, 39.35], [0.76, 9.97, 38.75], [2.28, 8.04, 38.55], [2.76, 10.85, 37.66], [4.26, 7.11, 37.44], [0.15, 8.58, 36.88], [0.18, 0.1, 36.85], [2.05, 7.17, 36.28], [3.54, 9.08, 36.08], [4.01, 0.63, 35.14], [5.5, 9.97, 34.92], [1.41, 8.57, 34.42], [1.42, 0.11, 34.36], [3.32, 9.98, 33.77], [4.76, 8.04, 33.59], [5.28, 10.82, 32.51], [0.77, 7.18, 32.53], [2.64, 8.61, 31.96], [2.64, 0.18, 31.91], [4.49, 7.1, 31.31], [5.92, 2.98, 43.28], [0.28, 5.47, 42.7], [1.75, 1.56, 42.29], [3.62, 2.94, 41.94], [3.61, 5.75, 41.88], [5.47, 1.52, 41.16], [1.02, 3.46, 41.01], [1.51, 6.27, 40.13], [2.99, 4.34, 39.94], [4.82, 2.91, 39.36], [4.85, 5.74, 39.35], [0.76, 4.34, 38.75], [2.28, 2.41, 38.55], [2.76, 5.22, 37.66], [4.26, 1.48, 37.44], [0.15, 2.94, 36.88], [0.18, 5.74, 36.85], [2.04, 1.53, 36.27], [3.54, 3.44, 36.08], [4.01, 6.25, 35.14], [5.49, 4.33, 34.92], [1.4, 2.9, 34.4], [1.42, 5.75, 34.39], [3.3, 4.33, 33.77], [4.79, 2.41, 33.59], [5.35, 5.19, 32.55], [0.75, 1.48, 32.46], [2.57, 3.01, 31.95], [2.61, 5.81, 31.94], [4.45, 1.64, 31.33]], "largest_force_eV_per_A": 0.033}, "notes_on_the_results": {"warnings": ["CdGeAs₂'s bare levels, and so the dipole, are those of its partly filled plane, and may be far from a real surface's. So may the line-up, where the crystals hardly bond.", "The Fermi level has reached r²SCAN's own conduction band, whose carriers hold it back, so the barriers are less sure. The edges are read just behind the relaxed atoms.", "The joined cell has rearranged, moving an atom of As in CdGeAs₂ by 2.3 Å, and another search could end elsewhere.", "The crystals have begun to react or mix, and the values include that. These atoms have lost at least half of their shortest bonds to their own crystal, and are bonded to the other: 2 As of CdGeAs₂ (from Ge to Co).", "Alone, the slab of CoGe₂ has rearranged, moving an atom of Co by 2.6 Å. Its bare levels are that slab's, and the work is measured against it.", "The joined cell is the search's own, and wasn't started again from the lower bare film, so it may not be the lowest. A lower one would have a higher work, and could have another line-up and dipole.", "The comparison with measurements had each search's own bare slabs and joined cell, so it doesn't test a work that is found this way.", "The comparison with measurements had no search of the whole zone, and took every spin–orbit shift from r²SCAN, so it doesn't test how the edges of CdGeAs₂ are found here.", "Another pair of endings ties with the first, in this ranking or in the potential's alone, so its values could have come first."], "why_null": "Values of bare_ionisation_energy_eV, bare_electron_affinity_eV, interface_dipole_eV and other_endings that aren't known to be sound are left out."}, "run_times": ["structure search with the learned potential PET-MAD and D3 (124 atoms): 584 s on 16 vCPUs (AMD EPYC).", "r²SCAN+rVV10 potentials and edges of a bulk crystal in our DFT code (8 atoms): 8 s on 16 vCPUs (AMD EPYC).", "HSE06 band edges of a bulk crystal in our DFT code (8 atoms): 21 s on 16 vCPUs (AMD EPYC).", "r²SCAN+rVV10 relaxation of a slab in our DFT code, 7 runs (60 to 124 atoms): 128 to 1,735 s each on 16 vCPUs (Intel Xeon).", "r²SCAN+rVV10 single point of a slab in our DFT code, 3 runs (124 atoms): 252 to 278 s each on 60 vCPUs (AMD EPYC).", "r²SCAN+rVV10 single point of a slab in our DFT code, 4 runs (60 to 64 atoms): 100 to 306 s each on 16 vCPUs (Intel Xeon).", "r²SCAN+rVV10 relaxation of the film that starts from the table's slab in our DFT code (60 atoms): 355 s on 16 vCPUs (Intel Xeon).", "r²SCAN+rVV10 single point of the film that starts from the table's slab in our DFT code (60 atoms): 214 s on 16 vCPUs (Intel Xeon).", "HSE06 band edges of CdGeAs₂, at listed points and over the zone, in our DFT code (8 atoms): 14 s on 16 vCPUs (Intel Xeon).", "HSE06 band edges of CdGeAs₂ over the zone, without and with spin–orbit coupling, each started from r²SCAN, in our DFT code (8 atoms): 160 s on 16 vCPUs (Intel Xeon)."]}